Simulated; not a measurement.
{"title": "P dissolved in Ir, between its sites and at its vacancies", "series": ["Light impurities in Ir, at vacancies", "Light impurities in Ir, between the sites", "P in elemental metals, at vacancies", "P in elemental metals, between the sites"], "method": "Plane-wave PAW DFT in VASP 6.6.1, in a neutral periodic cell of the ideal crystal, of fixed size, with no spin–orbit coupling. The supercells have no spin, though PBEsol tested the guest's main structures for a moment. The learned potentials PET-OMat-S 1.0 and PET-MAD-S 1.6 proposed structures and shaped the optimiser's steps, and give none of the values. r²SCAN relaxed them with quicker settings: a coarse 2×2×2 k-mesh, a smearing of 0.2 eV, a cutoff of 400 eV, and softer PAW datasets, some with fewer semicore shells. Those also gave the guest's force constants, by central differences with the host held still. Its final energies are single points at 500 eV, with the recommended or harder datasets, on a 5×5×5 mesh in the coarse mesh's density (Harris's energy), extrapolated from a smearing of 0.1 eV to none. For those each structure was given any symmetry that it had within 0.1 Å, and stretched to those datasets' lattice, which was relaxed at 800 eV. r²SCAN+rVV10, PBEsol and RPBE gave single points at those structures on the coarse mesh, stretched to each one's own lattice (for r²SCAN+rVV10 only to first order, by the pressure), and take r²SCAN's correction for the mesh and its force constants. Each relaxed its own gases and elements.", "search": "Each potential relaxed the guest from starts all over the crystal and within 2.8 Å of each vacancy, and shook the lowest forms. r²SCAN screened the unlike low ones by single points, and relaxed the likeliest. A lower form can be missed, and the guest meets no other defect or guest. Twenty random cases were searched again, harder and from another seed but with the same potentials. They gave no lower interstitial, and one trap that was 0.04 eV lower. ", "definitions": "A solution energy is that of putting one guest atom in the crystal, in the lowest form found, and is positive where that costs energy. It's static unless it has the zero-point energies, of the guest and the gas alone. At a vacancy the guest may take the empty site or lie beside it, and the removed atom joins the host. A binding energy is that gained when an interstitial guest meets a vacancy that is already there. A solubility is the guests per host atom in equilibrium with 1 bar of each named gas, for an ideal gas and guests that don't meet. Above about −2 it only says how far the guest's activity must fall for the solution to be dilute, and any compound that the guest forms with the host would cap it. Values at a temperature count the guest's own harmonic vibrations and its equivalent places, but not the host's vibrations, expansion, melting or changes of phase, which can be worth a decade or two. A relaxation volume is the defect's swelling of the crystal at a fixed shape: the rise in the cell's pressure times its volume, over the bulk modulus for an even scaling of the perfect crystal. A free crystal's can differ much where the crystal is anisotropic or its atoms shift under pressure, and a small one even in sign. The strain energy is roughly what the even swelling would release, and hasn't been taken off.", "known_errors": "We found no sound measurement for this sort of guest and host, so these values are unchecked. In tests, a still finer mesh moved solution and binding energies by up to 0.07 eV (6%) in eight cases, harder datasets at 600 eV by up to 0.04 eV (1%) in six, and a self-consistent density moved five solution energies by up to 0.03 eV (1%). Seventeen metals' vacancies were within 3% of a second program's. The fine mesh's own correction can be 0.6 eV (20 to 60%), so the other methods, which borrow it, aren't wholly independent. The cell's size wasn't tested. Relaxation volumes come from the coarse mesh, and were up to 12% off for five interstitials, and probably about 20% for copper's vacancy, though one doubtful test gave 50%.", "doubts": ["Some of these results are doubtful; see the notes after them."], "host": {"name": "Ir", "structure": "face-centred cubic", "space_group": "Fm-3m (225)", "r²SCAN lattice constants, Å": [3.853, 3.853, 3.853], "r²SCAN bulk modulus, under a uniform stretch with no relaxation, GPa": 378, "supercell": "108 sites, about 12 Å or more from their images"}, "forms": {"as an interstitial": {"solution energy, eV": {"from P₂ gas": {"static": {"r²SCAN": 2.32, "r²SCAN+rVV10": 2.27, "PBEsol": 2.36, "RPBE": 2.36}, "with zero-point energies": {"r²SCAN": 2.39, "r²SCAN+rVV10": 2.34, "PBEsol": 2.43, "RPBE": 2.43}}, "from PH₃, leaving H₂": {"static": {"r²SCAN": 3.3, "r²SCAN+rVV10": 3.25, "PBEsol": 3.43, "RPBE": 3.16}, "with zero-point energies": {"r²SCAN": 3.15, "r²SCAN+rVV10": 3.1, "PBEsol": 3.29, "RPBE": 3.03}}}, "agreement": "r²SCAN, r²SCAN+rVV10, PBEsol and RPBE put the static solution energy from P₂ gas from 2.27 to 2.36 eV, a spread of 4% of r²SCAN's value.", "log₁₀ of the solubility in this form": {"under P₂": {"100 °C": {"r²SCAN": -37.2, "r²SCAN+rVV10": -36.5, "PBEsol": -37.7, "RPBE": -37.7}, "400 °C": {"r²SCAN": -23.0, "r²SCAN+rVV10": -22.6, "PBEsol": -23.2, "RPBE": -23.2}, "800 °C": {"r²SCAN": -16.3, "r²SCAN+rVV10": -16.1, "PBEsol": -16.5, "RPBE": -16.5}}, "under PH₃ and H₂": {"100 °C": {"r²SCAN": -43.5, "r²SCAN+rVV10": -42.9, "PBEsol": -45.4, "RPBE": -41.9}, "400 °C": {"r²SCAN": -24.0, "r²SCAN+rVV10": -23.7, "PBEsol": -25.1, "RPBE": -23.1}, "800 °C": {"r²SCAN": -14.9, "r²SCAN+rVV10": -14.6, "PBEsol": -15.5, "RPBE": -14.3}}}, "r²SCAN's lowest form": {"form": "The guest lies 1.93 Å from the nearest site, which is one of Ir.", "guest's nearest atoms' distances, Å": {"Ir": [2.17, 2.17, 2.17, 2.17, 2.17, 2.17]}, "guest's Bader charge, e": 0.82, "guest's Bader volume, Å³": 7.7, "quanta of the guest's vibrations, meV": [63, 63, 63], "relaxation volume, Å³": 19.3, "strain energy of the fixed cell, eV": 0.29, "atoms around the guest (x y z from it, Å)": "Ir 0.00 0.00 -2.17; Ir 0.00 0.00 2.17; Ir -2.17 0.00 0.00; Ir 2.17 0.00 0.00; Ir 0.00 -2.17 0.00; Ir 0.00 2.17 0.00; Ir -1.95 -1.95 -1.95; Ir -1.95 1.95 -1.95; Ir 1.95 -1.95 -1.95; Ir 1.95 1.95 -1.95; Ir -1.95 -1.95 1.95; Ir -1.95 1.95 1.95; Ir 1.95 -1.95 1.95; Ir 1.95 1.95 1.95"}}, "at a vacancy": {"lone vacancy's formation energy, eV": {"r²SCAN": 1.64, "r²SCAN+rVV10": 1.8, "PBEsol": 1.82, "RPBE": 1.46}, "solution energy, with the making of the vacancy, eV": {"from P₂ gas": {"static": {"r²SCAN": 0.31, "r²SCAN+rVV10": 0.15, "PBEsol": -0.1, "RPBE": 0.47}, "with zero-point energies": {"r²SCAN": 0.31, "r²SCAN+rVV10": 0.16, "PBEsol": -0.1, "RPBE": 0.48}}, "from PH₃, leaving H₂": {"static": {"r²SCAN": 1.28, "r²SCAN+rVV10": 1.13, "PBEsol": 0.97, "RPBE": 1.28}, "with zero-point energies": {"r²SCAN": 1.07, "r²SCAN+rVV10": 0.92, "PBEsol": 0.77, "RPBE": 1.08}}}, "binding energy, eV": {"static": {"r²SCAN": 3.65, "r²SCAN+rVV10": 3.92, "PBEsol": 4.28, "RPBE": 3.34}, "with zero-point energies": {"r²SCAN": 3.72, "r²SCAN+rVV10": 3.99, "PBEsol": 4.35, "RPBE": 3.41}}, "agreement": "r²SCAN, r²SCAN+rVV10, PBEsol and RPBE put the static binding energy from 3.34 to 4.28 eV, a spread of 26% of r²SCAN's value.", "log₁₀ of the vacancies per host atom that would trap half of the guests": {"100 °C": {"r²SCAN": -51.8, "r²SCAN+rVV10": -55.5, "PBEsol": -60.4, "RPBE": -47.7}, "400 °C": {"r²SCAN": -29.7, "r²SCAN+rVV10": -31.8, "PBEsol": -34.5, "RPBE": -27.4}, "800 °C": {"r²SCAN": -19.5, "r²SCAN+rVV10": -20.8, "PBEsol": -22.5, "RPBE": -18.1}}, "log₁₀ of the solubility in this form, with vacancies in equilibrium": {"under P₂": {"100 °C": {"r²SCAN": -7.5, "r²SCAN+rVV10": -5.4, "PBEsol": -2.0, "RPBE": -9.7}, "400 °C": {"r²SCAN": -5.5, "r²SCAN+rVV10": -4.3, "PBEsol": -2.4, "RPBE": -6.7}, "800 °C": {"r²SCAN": -4.5, "r²SCAN+rVV10": -3.7, "PBEsol": -2.6, "RPBE": -5.3}}, "under PH₃ and H₂": {"100 °C": {"r²SCAN": -13.8, "r²SCAN+rVV10": -11.7, "PBEsol": -9.7, "RPBE": -13.9}, "400 °C": {"r²SCAN": -6.5, "r²SCAN+rVV10": -5.4, "PBEsol": -4.3, "RPBE": -6.6}, "800 °C": {"r²SCAN": -3.0, "r²SCAN+rVV10": -2.3, "PBEsol": -1.6, "RPBE": -3.1}}}, "in r²SCAN": {"form": "The guest is on a site of Ir, 0.41 Å from its centre.", "guest's nearest atoms' distances, Å": {"Ir": [2.45, 2.45, 2.45, 2.45, 2.74, 2.74, 2.74, 2.74, 3.03, 3.03, 3.03, 3.03]}, "guest's Bader charge, e": 0.18, "guest's Bader volume, Å³": 12.1, "quanta of the guest's vibrations, meV": [17, 17, 24], "relaxation volume, Å³": 0.3, "strain energy of the fixed cell, eV": 0.0, "atoms around the guest (x y z from it, Å)": "Ir -1.93 -1.51 0.00; Ir 1.93 -1.51 0.00; Ir 0.00 -1.51 -1.93; Ir 0.00 -1.51 1.93; Ir -1.91 0.43 -1.91; Ir 1.91 0.43 -1.91; Ir -1.91 0.43 1.91; Ir 1.91 0.43 1.91; Ir -1.92 2.35 0.00; Ir 1.92 2.35 0.00; Ir 0.00 2.35 -1.92; Ir 0.00 2.35 1.92; Ir 0.00 -3.46 0.00"}}}, "notes_on_the_results": {"doubts": ["The fixed cell holds 0.29 eV of strain with the lowest interstitial, and in a larger one its energy would probably be lower by half of that or more."]}, "run_times": ["a perfect crystal, relaxed in r²SCAN in VASP, 3 runs (1 atoms): 59 to 123 s each on 32 vCPUs (AMD EPYC, Intel Xeon).", "a perfect crystal, relaxed in PBEsol in VASP, 2 runs (1 atoms): 42 to 45 s each on 32 vCPUs (AMD EPYC).", "a perfect crystal, relaxed in RPBE in VASP, 2 runs (1 atoms): 52 to 57 s each on 32 vCPUs (AMD EPYC).", "a perfect crystal, relaxed in r²SCAN+rVV10 in VASP, 2 runs (1 atoms): 91 to 92 s each on 32 vCPUs (AMD EPYC).", "a reference gas, relaxed in r²SCAN in VASP, with its vibrations, 3 runs (2 to 4 atoms): 186 to 377 s each on 16 vCPUs (AMD EPYC).", "a reference gas, relaxed in PBEsol in VASP, with its vibrations, 3 runs (2 to 4 atoms): 65 to 195 s each on 16 vCPUs (AMD EPYC, Intel Xeon).", "a reference gas, relaxed in RPBE in VASP, with its vibrations, 3 runs (2 to 4 atoms): 90 to 153 s each on 16 vCPUs (AMD EPYC).", "a reference gas, relaxed in r²SCAN+rVV10 in VASP, with its vibrations, 3 runs (2 to 4 atoms): 446 to 859 s each on 16 vCPUs (AMD EPYC).", "single points in r²SCAN and r²SCAN+rVV10 in VASP, with Bader charges by critic2, and r²SCAN's levels on the fine mesh, 5 runs (107 to 109 atoms): 1,689 to 2,922 s each on 32 vCPUs (AMD EPYC, Intel Xeon).", "a PBEsol single point in VASP, on the coarse mesh, 5 runs (107 to 109 atoms): 618 to 817 s each on 16 vCPUs (Intel Xeon).", "a RPBE single point in VASP, on the coarse mesh, 5 runs (107 to 109 atoms): 910 to 1,275 s each on 16 vCPUs (AMD EPYC, Intel Xeon).", "a search for forms and paths with the learned potential PET-OMat-S 1.0, which only proposes structures (109 atoms): 472 s on 8 vCPUs (AMD EPYC).", "a search for forms and paths with the learned potential PET-MAD-S 1.6, which only proposes structures (109 atoms): 999 s on 8 vCPUs (AMD EPYC).", "the choice of the next runs, with any further paths from the learned potential PET-OMat-S 1.0, 3 runs: 2 to 3 s each on 4 vCPUs (AMD EPYC, Intel Xeon).", "a r²SCAN single point in VASP, to screen a proposed structure, 5 runs (108 to 109 atoms): 972 to 1,644 s each on 16 vCPUs (AMD EPYC, Intel Xeon).", "a r²SCAN relaxation in VASP, with the guest's force constants, 3 runs (108 to 109 atoms): 2,782 to 4,248 s each on 32 vCPUs (AMD EPYC, Intel Xeon).", "a r²SCAN search for a saddle in VASP, with the guest's force constants and a descent to its ends (109 atoms): 4,973 s on 32 vCPUs (AMD EPYC).", "PBEsol single points in VASP, with and without spin, 3 runs (108 to 109 atoms): 2,594 to 2,964 s each on 16 vCPUs (AMD EPYC).", "a search for single sites' forms with the learned potential PET-MAD-S 1.6, which only proposes structures (107 atoms): 290 s on 4 vCPUs (AMD EPYC).", "a search for single sites' forms with the learned potential PET-OMat-S 1.0, which only proposes structures (107 atoms): 127 s on 4 vCPUs (AMD EPYC).", "a r²SCAN relaxation in VASP (107 atoms): 1,349 s on 32 vCPUs (AMD EPYC).", "a search for the guest's forms at a vacancy with the learned potential PET-OMat-S 1.0, which only proposes structures (108 atoms): 125 s on 8 vCPUs (AMD EPYC).", "a search for the guest's forms at a vacancy with the learned potential PET-MAD-S 1.6, which only proposes structures (108 atoms): 311 s on 8 vCPUs (AMD EPYC)."]}